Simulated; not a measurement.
{"film": "amorphous In–Ga–Zn oxide (In:Ga:Zn = 3:1:1)", "defect": "one added F", "series": "Added F atoms in amorphous In–Ga–Zn oxide (In:Ga:Zn = 3:1:1), from site to site", "method": "Plane-wave PAW DFT in our DFT code, at the one k-point (¼, ¼, ¼) and at the film's own fixed lattice. r²SCAN found the structures, with the middle of a smooth cutoff at 330 eV in the searches and then at 540 eV. HSE06, DD-PBE0 and HISS are single points at those structures, at 510 eV. DD-PBE0 has 1/ε∞ = 0.26 of exact exchange, by the film's calculated ε∞, and HISS is a double range-separated hybrid. An even number of electrons was relaxed without spin, and then tested for a lower magnetic state in r²SCAN, but not in the hybrids. \"HSE06, relaxed\" is no single point, but has each structure converged again in HSE06. At each charge DFT relaxed starting structures about the site. Where a first round of those gave a form of the wanted sort, with an even number of electrons, a learned potential proposed more. The lowest form of that sort was taken, which needn't be the lowest in the cell. Where hops were searched, it then settled, step by step, into any lower minimum that it reaches with its charge kept, either over less than 0.2 eV or, if that minimum is no hop away, by a way no higher than its lowest hop. The film wasn't annealed about it. Only the ion F⁻ was searched, between the film's atoms or in the place of an O that it pushes out. The first starts lay within about 3.5 Å of the chosen O, and were followed wherever they relaxed to. A hop moves the defect by over 1.5 Å, or changes which anions are bonded to each other. It keeps its charge all the way, and in r²SCAN has a barrier back of at least 0.15 eV. Ways on which the charge leaves for a band weren't aimed at, and don't count. A move of under 2.5 Å counts only if the ion both loses a metal and gains one. Changing places with an O was hardly searched. A hop may only cross the void that it's in, and leaving that can take several times as much, so the lowest doesn't show how mobile it is. A hop's barrier is r²SCAN's highest saddle over the start, with no zero-point energy or correction for images. Where it has several, those within 0.1 eV of that one were tested too, and some lower ones, as where its prefactor is large. Its rate adds the waiting time over any of them that lengthens the wait by a quarter or more in some method. An untested one may still be the slowest. A rate is along that one way, and counts no time in any minimum but the start. A hop's end may fall further. A single hop may be undone, so these aren't the activation energies of diffusion. Climbing-image nudged elastic bands (NEBs) ran towards the likeliest neighbouring minima. A saddle was sought at each hump, and any that converged was relaxed down both sides, until saddles, or NEBs with no hump, joined the two ends, or a few rounds had run. The lowest hops found are given, with each sort of end in turn. Rates are from harmonic transition-state theory with quantum modes and no thermal expansion, times Skodje and Truhlar's tunnelling factor for a parabolic barrier. A prefactor is one saddle's rate divided by exp(−barrier/kT), so it includes the zero-point energy, which the barrier leaves out. Every method's rate has r²SCAN's prefactor, in which any other mode within 15 cm⁻¹ of zero counts as 15. The modes are the whole cell's, at the lower cutoff. Structures and charges are r²SCAN's. A way that was still unjoined after a few rounds of NEBs was dropped, unless those put it under every joined hop, in which case more were run. In, Ga and Zn count as bonded to O, F or N within 2.65, 2.35 and 2.5 Å, and to Cl within 0.35 more. Two anions are bonded within 2.1 Å, or 2.3 with Cl. A metal's count of O leaves out an added O₂. Its bond to O is broken or made if it passes that length by 0.15 Å on both sides.", "film's_making": "The film is modelled by 8 cubic, periodic and stoichiometric cells of 168 atoms, with no surface and no hydrogen of their own. A learned potential cooled each from a melt, at 10 K/ps from 1,900 to 700 K, at no pressure. r²SCAN relaxed the cells to zero pressure, though a cube keeps a shear stress of about 1 GPa, and aged them: it put a vacancy (neutral, and +2) or a proton at each O, or a hydride beside each metal atom, relaxed, undid that and relaxed again, and kept any form that was over 0.04 eV lower with no O–O or metal–metal bond. A wider search can still find lower ones. A sputtered or ALD film isn't made so, and its structure may differ.", "known_errors": "At 14 sites of seven such defects in two compositions, r²SCAN's search was repeated with about twice the starts and paths. Two, of F and Cl in an O's place, found lower starts and hadn't ended. Of the others' 14 lowest barriers, eight stayed within 0.05 eV, and six fell, by 3 to 23%, so a lower hop is often missed. Converged again in cells four times as large, in r²SCAN at the lower cutoff, 13 barriers moved by 0.06 eV (root mean square; 4% of their mean), and one of them by about 20%. Another, which moves 26 atoms, didn't converge there. At the same structures, 94 r²SCAN barriers, none of them O₂'s, differed in VASP by 0.05 eV (root mean square; 4% of their mean), and the oxide ion's by 9%. Against the RPA at the same structures, 131 barriers of F, Cl, N₂ and the oxide ion differed by 8% in r²SCAN, 4% in HSE06, 5% in DD-PBE0 and 14% in HISS (root mean squares, over their mean of 1.3 eV). These defects' prefactors weren't tested, and nor was the harmonic approximation.", "lab_check": "We know of no measured barrier or rate that is surely this defect's, so these values are unchecked.", "cell": {"atoms": "In42 Ga14 Zn14 O98", "side_Å": 13.01, "film's_density_g/cm³": 6.27}, "site": "cell 4, site 144, an O that was chosen at random, apart from its cell's others", "charges": [{"charge": "−1", "start": {"it_is": "a fluoride ion", "its_anions": [{"atom": "F", "its_metals_(and_how_many_O_each_has)": "In at 2.23 Å (5 O), In at 2.24 Å (5 O)", "Bader_charge_e": -0.8}]}, "search": "21 relaxations at neighbouring places, 22 NEBs and 23 saddles, some of which may be the same", "hops": [{"hop": "F moves to another place", "its_move_Å": 3.16, "its_metals": {"kept": "none", "lost": "In2", "gained": "InGa"}, "saddles_on_the_way": 1, "film's_change": {"furthest_move": "F by 3.16 Å", "move_over_0.5_Å": "1 F", "bonds_broken": "1 Ga–O"}, "saddle": {"its_unstable_mode_moves_most": "F", "its_anions": [{"atom": "F", "its_metals_(and_how_many_O_each_has)": "Ga at 1.87 Å (4 O)", "Bader_charge_e": -0.8}], "atoms_within_3.5_Å_of_the_moving_F_xyz": "F 0.00 0.00 0.00; Ga -1.04 -1.45 0.55; O -1.85 -0.03 1.68; O 0.04 -2.43 -0.59; O -0.15 2.56 0.75; Ga 1.59 2.40 0.11; O 2.70 1.01 0.02; O -2.64 -1.30 -0.52; Zn 1.98 -2.43 -0.15; In -0.90 1.67 2.50; Ga -3.15 0.65 0.54; O 2.47 -1.54 1.57; O 0.07 1.36 -3.16; O 0.86 0.68 3.30", "imaginary_wavenumber_cm⁻¹": 90}, "end": {"it_is": "a fluoride ion", "its_anions": [{"atom": "F", "its_metals_(and_how_many_O_each_has)": "Ga at 1.90 Å (4 O), In at 2.09 Å (5 O)", "Bader_charge_e": -0.79}]}, "end_over_the_start_eV": {"r²SCAN": 0.12, "HSE06": 0.05, "DD-PBE0": 0.05, "HISS": 0.0, "HSE06, relaxed": 0.08}, "barrier_eV": {"r²SCAN": 0.85, "HSE06": 0.74, "DD-PBE0": 0.74, "HISS": 0.71, "HSE06, relaxed": 0.75}, "barrier's_range_across_methods": {"eV": 0.13, "percent_of_their_mean": 18}, "zero-point_change_eV": 0.03, "rates": {"100 °C": {"prefactor_THz": 0.82, "log10_of_the_rate_per_second": {"r²SCAN": 0.5, "HSE06": 2.0, "DD-PBE0": 1.9, "HISS": 2.3, "HSE06, relaxed": 1.7}, "range_in_decades": 1.8}, "250 °C": {"prefactor_THz": 0.95, "log10_of_the_rate_per_second": {"r²SCAN": 3.8, "HSE06": 4.9, "DD-PBE0": 4.8, "HISS": 5.1, "HSE06, relaxed": 4.7}, "range_in_decades": 1.3}, "400 °C": {"prefactor_THz": 1.0, "log10_of_the_rate_per_second": {"r²SCAN": 5.7, "HSE06": 6.5, "DD-PBE0": 6.5, "HISS": 6.7, "HSE06, relaxed": 6.4}, "range_in_decades": 1.0}}}, {"hop": "F moves to another place", "its_move_Å": 3.35, "its_metals": {"kept": "none", "lost": "In2", "gained": "InGaZn"}, "saddles_on_the_way": 1, "film's_change": {"furthest_move": "F by 3.35 Å", "move_over_0.5_Å": "1 F, 4 O and 1 In", "bonds_broken": "2 In–O and 1 Ga–O", "bonds_made": "1 In–O and 1 Zn–O"}, "saddle": {"its_unstable_mode_moves_most": "F", "its_anions": [{"atom": "F", "its_metals_(and_how_many_O_each_has)": "In at 2.05 Å (5 O)", "Bader_charge_e": -0.8}], "atoms_within_3.5_Å_of_the_moving_F_xyz": "F 0.00 0.00 0.00; In -1.88 -0.36 -0.74; O 0.33 -1.49 2.06; O -0.60 -0.63 -2.49; O -2.52 -0.38 1.31; O 0.24 2.46 -1.46; Ga -1.17 -0.69 2.57; Ga 0.99 -1.54 -2.30; In -0.11 -2.98 0.58; O -1.73 -2.50 -0.78; Zn 2.27 -1.36 1.81; O -2.30 1.55 -1.65; O 1.17 -2.87 -1.07; In -0.59 1.35 -3.07", "imaginary_wavenumber_cm⁻¹": 90}, "end": {"it_is": "a fluoride ion", "its_anions": [{"atom": "F", "its_metals_(and_how_many_O_each_has)": "Ga at 1.97 Å (4 O), Zn at 2.28 Å (4 O), In at 2.37 Å (5 O)", "Bader_charge_e": -0.81}]}, "end_over_the_start_eV": {"r²SCAN": 0.53, "HSE06": 0.57, "DD-PBE0": 0.57, "HISS": 0.66, "HSE06, relaxed": 0.57}, "barrier_eV": {"r²SCAN": 0.92, "HSE06": 0.92, "DD-PBE0": 0.93, "HISS": 1.02, "HSE06, relaxed": 0.93}, "barrier's_range_across_methods": {"eV": 0.1, "percent_of_their_mean": 11}, "zero-point_change_eV": -0.03, "rates": {"100 °C": {"prefactor_THz": 28.0, "log10_of_the_rate_per_second": {"r²SCAN": 1.1, "HSE06": 1.0, "DD-PBE0": 0.9, "HISS": -0.3, "HSE06, relaxed": 0.9}, "range_in_decades": 1.3}, "250 °C": {"prefactor_THz": 27.0, "log10_of_the_rate_per_second": {"r²SCAN": 4.6, "HSE06": 4.6, "DD-PBE0": 4.5, "HISS": 3.6, "HSE06, relaxed": 4.5}, "range_in_decades": 1.0}, "400 °C": {"prefactor_THz": 27.0, "log10_of_the_rate_per_second": {"r²SCAN": 6.6, "HSE06": 6.5, "DD-PBE0": 6.5, "HISS": 5.8, "HSE06, relaxed": 6.5}, "range_in_decades": 0.7}}}], "barriers_of_the_other_hops_that_were_found,_in_r²SCAN_at_the_lower_cutoff_eV": [1.07, 1.98, 2.56], "notes": ["r²SCAN's search also met a minimum 0.18 eV under the start, with the defect 4.9 Å away and 2 of the atoms moved by over 0.5 Å."]}], "note_on_the_runs": "A run of rough relaxations has up to four, with the time of all and the steps of the longest.", "run_times": ["rough r²SCAN relaxations of a search, in our DFT code, 6 runs (169 atoms): 118 to 1,130 s each on 4 vCPUs (AMD EPYC, Intel Xeon).", "rough r²SCAN bands, with their saddles and descents, in our DFT code, 22 runs (169 atoms): 273 to 6,366 s each on 4 vCPUs (AMD EPYC, Intel Xeon).", "r²SCAN saddle search and single point, in our DFT code, 2 runs (169 atoms): 329 to 646 s each on 8 vCPUs (Intel Xeon).", "single points in HSE06, DD-PBE0, HISS, with the search for lower states, in our DFT code, 4 runs (169 atoms): 44 to 60 s each on one H100.", "HSE06 saddle search and single point, in our DFT code, 2 runs (169 atoms): 32 to 37 s each on one H100.", "r²SCAN relaxation and single point, in our DFT code, 2 runs (169 atoms): 570 to 609 s each on 8 vCPUs (Intel Xeon).", "HSE06 relaxation and single point, in our DFT code, 2 runs (169 atoms): 32 to 47 s each on one H100.", "the whole cell's rough r²SCAN force constants, by finite differences, in our DFT code, 3 runs (169 atoms): 217 to 226 s each on one H100."]}